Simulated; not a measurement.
{"material": "I4/mmm BaO₂(001) on Pnma La₂TiO₅(001)", "family": "junctions of semiconductors and insulators", "design": {"substrate": "La2TiO5", "film": "BaO2", "fit": 1}, "method": "One abrupt interface between two stoichiometric slabs in vacuum, at 0 K, with the film strained to the substrate. Indices are on the axes of each space group's standard setting. Each crystal was relaxed beforehand in r²SCAN+rVV10 in VASP. The learned potential PET-MAD ranked its faces and endings, and with D3 chose the arrangement, and but for magnetic metals and some other magnets set the film's thinning and inner displacements and each slab's far face, which DFT holds as they are. r²SCAN+rVV10 in our DFT code (PAW, 480 eV, dipole correction) relaxed up to 6 Å on each side of the interface, and the same atoms of each slab alone, for up to three pairs of endings. The values are those of the pair with the highest work of separation less the cost of its two cuts, which is the potential's less what the bare slabs gain in DFT. Band edges are those of the unstrained bulk crystals in HSE06, plus any spin–orbit shift from r²SCAN in VASP, lined up by the atoms' potentials in each slab's middle, and followed to the interface along any field there.", "check_against_measurements": {"summary": "The valence offsets were compared with published measurements on 103 pairs, whatever face was measured, and the conduction offsets on 40, many of them derived from measured gaps. They were 0.91 and 0.93 eV off (root mean square). Half of the valence offsets were within 0.38 eV, but 19 missed by over 1 eV, and the worst by 3.9 eV. Sorted afterwards, those with a face that is said to be made neutral by a partly filled plane, or with a warning of a field, did no better than predicting no change, and those with a gap of over 6 eV were about 1.2 eV off. The work and the dipole are unchecked. About a fifth of the library was added after this comparison: most of its magnets, ordered alloys and semimetals, every crystal of over 24 atoms, and those with Pr, Nd or a noble gas.", "properties": {"valence offset": {"bar": "missed, with a mean error in a change of 0.92 eV, against a bar of 0.35 and 1.76 for predicting no change", "least_change_taken_as_resolved": "0.95 eV"}, "conduction offset": {"bar": "missed, with a mean error in a change of 0.70 eV, against a bar of 0.35 and 1.42 for predicting no change", "least_change_taken_as_resolved": "0.95 eV"}}}, "known_limit": "Our DFT code often warns that a k-mesh, which is shifted off Γ, lacks the crystal's symmetry. For 107 bulk crystals with that warning, the HSE06 gaps were within 0.1 eV of VASP's. Its effect on the slabs is untested.", "warnings": ["Only those faces of La₂TiO₅ that have small cells were tried, so it may have one of lower energy.", "Nothing tests how far the two crystals would react in time, or whether this interface could be grown. Other faces, endings or oxygen contents can give very different values."], "substrate": {"formula": "La2TiO5", "space_group": "Pnma", "lattice_lengths_A": [10.996, 3.919, 11.378], "face": "(001)", "cells_in_the_ending": 1, "outer_planes_before_relaxing": "O, La at 0.3 Å, TiO₂ at 1.0 Å, O at 1.5 Å", "on_the_relaxed_bare_face": "each element's outermost atom lies at a depth of 0.0 Å for O, 0.2 Å for La and 0.9 Å for Ti", "hse06_gap_eV": 5.09, "r2scan_rvv10_gap_without_spin_orbit_coupling_eV": 3.82, "spin_orbit_coupling_included": true, "bare_ionisation_energy_eV": 6.05, "bare_electron_affinity_eV": 0.96}, "film": {"formula": "BaO2", "space_group": "I4/mmm", "lattice_lengths_A": [3.79, 3.79, 6.813], "face": "(001)", "cells_in_the_ending": 1, "outer_planes_before_relaxing": "O, Ba at 0.7 Å, O at 1.5 Å", "on_the_relaxed_bare_face": "each element's outermost atom lies at a depth of 0.0 Å for O and 0.8 Å for Ba", "note": "The lattice lengths are the unstrained crystal's, and the bare levels the strained film's.", "hse06_gap_eV": 3.86, "r2scan_rvv10_gap_without_spin_orbit_coupling_eV": 2.68, "spin_orbit_coupling_included": true, "bare_ionisation_energy_eV": 5.57, "bare_electron_affinity_eV": 1.71}, "fit": "3 cells of BaO₂(001) on 1 of La₂TiO₅(001), with [100] along [010], in 43.1 Å² and 118 atoms; the film is strained by +3.4% and −3.3% in the plane and +0.1% along its normal", "values": {"valence_offset_eV": 0.6, "conduction_offset_eV": -0.63, "work_of_separation_J_per_m2": 1.1, "shortest_distance_across_A": 2.21, "interface_dipole_eV": 0.12, "alignment": "straddling (type I), with the lower conduction edge in BaO₂ and the higher valence edge in BaO₂"}, "standard_errors": {}, "definitions": {"valence_offset_eV": "The film's valence edge less the substrate's.", "conduction_offset_eV": "The film's conduction edge less the substrate's.", "work_of_separation_J_per_m2": "The energy to part the interface into two relaxed slabs, with the film still strained.", "shortest_distance_across_A": "The shortest distance between an atom of the substrate and one of the film.", "interface_dipole_eV": "How far joining raises the film's levels against the substrate's, from where a common vacuum level puts them."}, "search": ["the learned potential PET-MAD, with D3's dispersion, relaxed 30 placings of 3 pairs of endings, and has a work of separation of 1.09 J/m² for this one", "La₂TiO₅ ends, before relaxing and in one cell of its face, in O, La at 0.3 Å, TiO₂ at 1.0 Å, O at 1.5 Å", "BaO₂ ends, before relaxing and in one cell of its face, in O, Ba at 0.7 Å, O at 1.5 Å"], "other_endings": ["in the same DFT with La₂TiO₅ ending in O, La at 0.5 Å, O at 0.8 Å, TiO at 2.6 Å (the cut goes through a plane of TiO₂, and leaves it partly filled, with O), which ranks 0.60 J/m² behind: valence offset +1.44 eV, conduction offset +0.20 eV, dipole +1.32 eV and work of separation 0.60 J/m², with a bare ionisation energy of 5.69 eV for La₂TiO₅ and O–La nearest across (its joined cell's furthest atom, of O, moved 0.83 Å)", "in the same DFT with La₂TiO₅ ending in La, O at 0.3 Å, TiO₂ at 2.0 Å, O at 2.6 Å, which ranks 0.73 J/m² behind: valence offset −0.73 eV, conduction offset −1.97 eV, dipole +0.39 eV and work of separation 0.42 J/m², with a bare ionisation energy of 4.45 eV for La₂TiO₅ and O–La nearest across (its joined cell's furthest atom, of La, moved 0.41 Å)"], "bonding": "shortest distance across 2.21 Å (O–Ti, the film's atom first); contacts within 1.17 times their covalent radii and 0.7 Å of both atoms' shortest: O–Ti 2.3 per nm² at 2.21 Å, O–La 2.3 per nm² at 2.30 Å, Ba–O 7.0 per nm² at 2.57–2.76 Å", "structure": {"cell_A": [[3.919, 0.0, 0.0], [0.0, 10.996, 0.0], [0.0, 0.0, 56.0]], "symbols": "O La O O Ti O La O O La O Ti O O La O O La O O Ti O La O O La O Ti O O La O O La O O Ti O La O O La O Ti O O La O O La O O Ti O La O O La O Ti O O La O O Ba O O Ba O O Ba O O Ba O O Ba O O Ba O O Ba O O Ba O O Ba O O Ba O O Ba O O Ba O O Ba O O Ba O O Ba O O Ba O O Ba O O Ba O", "substrate_atoms": 64, "positions_from_the_learned_potential_A": [[2.94, 2.51, 7.11], [0.98, 3.83, 7.34], [2.94, 5.24, 7.98], [2.95, 8.78, 7.68], [0.97, 8.96, 8.11], [0.98, 10.55, 8.82], [2.94, 1.13, 9.02], [0.98, 2.5, 9.25], [0.98, 7.91, 9.54], [2.94, 6.41, 9.85], [0.98, 5.17, 10.63], [0.99, 3.42, 10.92], [2.94, 2.94, 10.93], [2.94, 10.93, 11.18], [0.98, 9.54, 11.61], [2.94, 8.01, 11.92], [0.98, 3.0, 12.7], [2.94, 1.49, 13.01], [0.98, 0.09, 13.48], [0.98, 8.11, 13.73], [2.94, 7.63, 13.77], [2.94, 5.91, 14.25], [0.98, 4.45, 14.76], [2.94, 3.09, 14.92], [2.94, 8.59, 15.4], [0.98, 9.94, 15.56], [2.94, 0.41, 16.07], [2.94, 2.13, 16.55], [0.98, 2.61, 16.59], [0.98, 5.59, 16.84], [2.94, 6.99, 17.31], [0.98, 8.5, 17.61], [2.94, 2.49, 18.39], [0.98, 4.0, 18.7], [2.94, 5.41, 19.17], [2.94, 8.38, 19.42], [0.98, 8.87, 19.46], [0.98, 10.59, 19.94], [2.94, 1.05, 20.44], [0.98, 2.41, 20.61], [0.98, 7.91, 21.09], [2.94, 6.55, 21.25], [0.98, 5.09, 21.76], [0.98, 3.37, 22.24], [2.94, 2.88, 22.28], [2.94, 10.9, 22.53], [0.98, 9.5, 23.0], [2.94, 7.99, 23.3], [0.98, 3.02, 24.11], [2.94, 1.43, 24.45], [0.99, 0.08, 24.78], [0.98, 7.96, 25.02], [2.83, 7.66, 25.1], [2.91, 5.98, 25.81], [0.95, 4.57, 26.16], [2.91, 3.19, 26.77], [2.95, 8.8, 26.55], [0.99, 10.12, 27.06], [2.96, 0.55, 26.98], [2.86, 1.97, 28.08], [1.01, 1.64, 28.41], [0.97, 5.49, 28.18], [2.94, 7.04, 28.25], [0.98, 8.4, 28.64], [0.98, 4.84, 48.89], [2.94, 6.67, 48.13], [0.98, 8.51, 47.39], [2.94, 6.68, 45.49], [0.98, 8.51, 44.75], [2.95, 6.68, 44.02], [0.99, 4.85, 42.09], [2.95, 6.68, 41.35], [0.99, 8.51, 40.6], [2.95, 6.68, 38.68], [0.99, 8.52, 37.94], [2.95, 6.68, 37.19], [0.99, 4.85, 35.27], [2.94, 6.66, 34.55], [0.99, 8.54, 33.8], [2.96, 6.58, 31.98], [0.98, 8.58, 31.22], [2.94, 6.71, 30.52], [0.98, 1.18, 48.89], [2.94, 3.0, 48.13], [0.98, 4.84, 47.39], [2.94, 3.02, 45.49], [0.98, 4.84, 44.75], [2.95, 3.02, 44.02], [0.99, 1.18, 42.09], [2.95, 3.02, 41.35], [0.99, 4.85, 40.6], [2.95, 3.02, 38.68], [0.99, 4.85, 37.94], [2.95, 3.02, 37.19], [0.99, 1.18, 35.27], [2.94, 3.02, 34.57], [0.99, 4.79, 33.78], [2.92, 2.96, 31.44], [0.98, 4.81, 30.9], [2.99, 3.05, 29.95], [0.98, 8.51, 48.89], [2.94, 10.33, 48.13], [0.98, 1.18, 47.39], [2.94, 10.35, 45.49], [0.98, 1.18, 44.75], [2.95, 10.35, 44.02], [0.99, 8.51, 42.09], [2.95, 10.35, 41.35], [0.99, 1.18, 40.6], [2.95, 10.35, 38.68], [0.99, 1.18, 37.94], [2.95, 10.35, 37.19], [0.99, 8.51, 35.27], [2.95, 10.34, 34.56], [0.98, 1.23, 33.78], [2.94, 10.42, 31.87], [0.97, 1.13, 31.1], [2.93, 10.39, 30.37]], "relaxed_positions_A": [[2.94, 2.51, 7.11], [0.98, 3.83, 7.34], [2.94, 5.24, 7.98], [2.95, 8.78, 7.68], [0.97, 8.96, 8.11], [0.98, 10.55, 8.82], [2.94, 1.13, 9.02], [0.98, 2.5, 9.25], [0.98, 7.91, 9.54], [2.94, 6.41, 9.85], [0.98, 5.17, 10.63], [0.99, 3.42, 10.92], [2.94, 2.94, 10.93], [2.94, 10.93, 11.18], [0.98, 9.54, 11.61], [2.94, 8.01, 11.92], [0.98, 3.0, 12.7], [2.94, 1.49, 13.01], [0.98, 0.09, 13.48], [0.98, 8.11, 13.73], [2.94, 7.63, 13.77], [2.94, 5.91, 14.25], [0.98, 4.45, 14.76], [2.94, 3.09, 14.92], [2.94, 8.59, 15.4], [0.98, 9.94, 15.56], [2.94, 0.41, 16.07], [2.94, 2.13, 16.55], [0.98, 2.61, 16.59], [0.98, 5.59, 16.84], [2.94, 6.99, 17.31], [0.98, 8.5, 17.61], [2.94, 2.49, 18.39], [0.98, 4.0, 18.7], [2.94, 5.41, 19.17], [2.94, 8.38, 19.42], [0.98, 8.87, 19.46], [0.98, 10.59, 19.94], [2.94, 1.05, 20.44], [0.98, 2.41, 20.61], [0.98, 7.91, 21.09], [2.94, 6.55, 21.25], [0.98, 5.09, 21.76], [0.98, 3.37, 22.24], [2.94, 2.88, 22.28], [2.94, 10.9, 22.53], [0.98, 9.5, 23.0], [2.94, 7.99, 23.3], [0.98, 3.03, 24.13], [2.94, 1.44, 24.46], [0.98, 0.08, 24.79], [0.98, 7.93, 25.05], [2.85, 7.64, 25.1], [2.93, 5.95, 25.82], [0.97, 4.53, 26.16], [2.94, 3.15, 26.74], [2.94, 8.77, 26.55], [0.98, 10.07, 27.04], [2.94, 0.52, 27.02], [2.96, 1.95, 28.09], [0.96, 1.69, 28.43], [0.98, 5.46, 28.21], [2.95, 7.01, 28.25], [0.98, 8.37, 28.65], [0.98, 4.83, 48.9], [2.93, 6.66, 48.14], [0.98, 8.5, 47.4], [2.94, 6.67, 45.51], [0.98, 8.5, 44.76], [2.94, 6.67, 44.03], [0.98, 4.84, 42.11], [2.94, 6.67, 41.36], [0.98, 8.5, 40.62], [2.94, 6.67, 38.7], [0.98, 8.5, 37.95], [2.94, 6.67, 37.21], [0.98, 4.84, 35.28], [2.94, 6.65, 34.55], [0.98, 8.52, 33.81], [2.94, 6.55, 31.98], [0.98, 8.57, 31.22], [2.94, 6.68, 30.53], [0.98, 1.16, 48.9], [2.93, 2.99, 48.14], [0.98, 4.83, 47.4], [2.94, 3.01, 45.51], [0.98, 4.83, 44.76], [2.94, 3.0, 44.03], [0.98, 1.17, 42.11], [2.94, 3.0, 41.36], [0.98, 4.84, 40.62], [2.94, 3.0, 38.7], [0.98, 4.84, 37.95], [2.94, 3.0, 37.21], [0.98, 1.17, 35.28], [2.94, 3.02, 34.55], [0.98, 4.78, 33.8], [2.94, 2.96, 31.53], [0.98, 4.79, 30.88], [2.92, 2.99, 30.04], [0.98, 8.49, 48.9], [2.93, 10.32, 48.14], [0.98, 1.17, 47.4], [2.94, 10.34, 45.51], [0.98, 1.17, 44.76], [2.94, 10.33, 44.03], [0.98, 8.5, 42.11], [2.94, 10.33, 41.36], [0.98, 1.17, 40.62], [2.94, 10.33, 38.7], [0.98, 1.17, 37.95], [2.94, 10.33, 37.21], [0.98, 8.5, 35.28], [2.94, 10.34, 34.55], [0.98, 1.21, 33.8], [2.94, 10.41, 31.88], [0.98, 1.12, 31.11], [2.94, 10.38, 30.39]], "largest_force_eV_per_A": 0.041}, "run_times": ["structure search with the learned potential PET-MAD and D3 (118 atoms): 263 s on 16 vCPUs (AMD EPYC).", "r²SCAN+rVV10 potentials and edges of a bulk crystal in our DFT code, 2 runs (3 to 32 atoms): 4 to 9 s each on 16 vCPUs (AMD EPYC, Intel Xeon).", "HSE06 band edges of a bulk crystal in our DFT code (32 atoms): 17 s on 60 vCPUs (AMD EPYC).", "HSE06 band edges of a bulk crystal in our DFT code (3 atoms): 8 s on 16 vCPUs (AMD EPYC).", "r²SCAN+rVV10 relaxation of a slab in our DFT code, 7 runs (54 to 118 atoms): 45 to 657 s each on 16 vCPUs (AMD EPYC, Intel Xeon).", "r²SCAN+rVV10 single point of a slab in our DFT code, 7 runs (54 to 118 atoms): 27 to 145 s each on 16 vCPUs (AMD EPYC, Intel Xeon)."]}